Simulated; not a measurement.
{"subject": "Diffusion of S in place of Ni, with one Ni vacancy, along the coincidence interface of NiAl(110) with N-terminated wurtzite AlN(000-1)", "series": ["Vacancies, alone or with a guest, diffusing along the coincidence interface of NiAl(110) with N-terminated wurtzite AlN(000-1), in which the moving element changes", "Diffusion of S in place of Ni, with one Ni vacancy, along interfaces of NiAl (CsCl type), in which the liner or cap changes"], "method": "Plane-wave PAW r²SCAN, at a cutoff of 510 eV, with no spin–orbit coupling, zero-point energy, tunnelling or entropy. The periodic cell has 196 sites and one defect, 8.1 Å from its images. Its size is fixed, as are the atoms at its second interface, 14.2 Å away through the NiAl and 10.3 Å on the other side. The perfect crystal's cell has 128 sites, and meshes that are about as dense. A learned potential proposed the defect's forms and the hops between them, some of several atoms at once, from 4.5 Å into the NiAl, where heights are negative, to 1.0 Å beyond the interface. The guest wasn't tried on the sites of the AlN or inside that, where it may lie lower. An optimiser of ours then relaxed on r²SCAN's forces the forms that might be lowest, and the forms and saddles of the lowest routes, aiming at 0.03 eV/Å, on 4 k-points and with a Gaussian smearing of 0.25 eV. Those runs had no spin. It passed by those of the host's hops that the potential, corrected by the case's DFT results, put about 0.3 eV or more under their route's top. Hops in which atoms pass from site to site in a ring round the cell, or that take an antisite about half its width from the rest of the defect, were left out. Each relaxed hop was traced from end to end, in steps that move no atom by more than about 1 Å, so a short one may have no points but its ends and its top. No frequencies were calculated. Each energy is a single point on 26 k-points, with a search for lower electronic states, extrapolated from a smearing of 0.15 eV. There the program solves a few k-points and interpolates to the rest, and the search's trials take a coarser mesh. The other methods are such single points on r²SCAN's deciding structures, on 26 k-points, scaled to their own volume of NiAl: PBEsol (480 eV, lengths × 0.9993) and RPBE (480 eV, lengths × 1.0186). Lengths, charges and moments are r²SCAN's. A route is a chain of hops that carries S on without end, at least partly along the named direction, and its migration barrier is its highest point over that defect's lowest form. A guest and its vacancy or extra atom travel together, within about half the cell's width, so routes on which they part are left out. Of the host's atoms only Ni was sent from site to site, so forms and routes with antisites weren't sought, though any that turned up count. They could raise or lower the barrier. Each migration barrier counts from the lowest state in its own cell, so where the interface binds the mover it can have a higher one than the crystal and still carry more.", "known_errors": "In random cases without a gap, a second search, twice as hard and on another potential, changed the easiest direction's value by 0.03 eV on average (2% of the mean value), and by over 0.1 eV in 4 of 32, and the other direction's by 0.02 eV on average (1% of the mean value), and by over 0.1 eV in 3 of 32. In tests, mostly of metals' grain boundaries, a new search in a cell of about twice the area changed the easiest direction's value by 0.15 eV on average (8% of the mean value), and by over 0.1 eV in 7 of 12, and the other direction's by 0.13 eV on average (6% of the mean value), and by over 0.1 eV in 3 of 11. One ordered boundary or interface at 0 K isn't a real one, which is more disordered and has many routes. ", "lab_check": "This sort missed its lab check, of activation energies along wires' interfaces. Differences between liners or caps were off by 0.39 eV, or 128% of their measured size. Real liners and caps are often amorphous, and ours are crystals.", "clean_interface": {"method": "r²SCAN", "surface_cells_of_wire_and_partner": [8, 11], "angle_between_their_shortest_lattice_vectors_deg": 12.4, "wire_strain_percent": 0, "partner_principal_strains_percent": [3.7, -2.7], "wire_thickness_A": 14.2, "partner_thickness_A": 10.3, "wire_atoms_in_a_full_layer": 16, "wire_atoms_added_at_the_interface": -4, "wires_outer_layers": [{"atoms": 12, "spacing_from_the_partners_first_layer_A": 1.84}], "pairs_across_the_interface": {"Al-Al": {"shortest_A": 2.65, "within_2.9_A": {"pairs_per_nm2": 6.5, "mean_A": 2.77}}, "Al-N": {"shortest_A": 1.88, "within_2.3_A": {"pairs_per_nm2": 7.5, "mean_A": 1.94}}, "Ni-Al": {"shortest_A": 2.72, "within_2.94_A": {"pairs_per_nm2": 5.4, "mean_A": 2.83}}, "Ni-N": {"shortest_A": 1.98, "within_2.34_A": {"pairs_per_nm2": 5.4, "mean_A": 2.03}}}, "work_of_separation_J_m2": 3.96, "parted_face": "The faces keep the interface's own arrangement or number of atoms, so they aren't both perfect.", "work_of_adhesion_against_a_perfect_face_J_m2": 3.44, "work_of_parting_one_layer_within_the_wire_J_m2": 3.42, "found_by": "learned potentials' searches over translations and the number of the wire's formula units, with the lowest forms relaxed in r²SCAN. The orientation and termination were chosen, and the interface was kept sharp.", "antisites": "The clean interface already has Ni on a site of the crystal's Al (2.8 Å from the plane). Sites here are named by their atoms in the clean cell. So a guest or vacancy in such an atom's place is really on the other sublattice, and its binding includes that antisite's removal, while the other element in its place restores the crystal's order."}, "doubts": ["Some of these results are doubtful; see the notes after them."], "in_the_perfect_crystal": [{"defect": "S in place of Ni, with one Ni vacancy", "searched": {"PET-MAD": {"starts": 20, "forms": 8, "paths": 120}, "r²SCAN": {"forms": 2, "paths": 4, "further_tops_looked_at": 3}}, "forms": [{"form": "A", "S": {"neighbours_A": {"Al": [2.38, 2.38, 2.38, 2.38]}, "next_atom_beyond_those_A": 2.77, "Voronoi_volume_A3": 13.5, "from_the_nearest_Ni_site_A": 0.43, "Bader_charge_e": -1.9}, "emptiest_Ni_site_before_it_was_emptied": {"neighbours_A": {"Al": [2.48, 2.48, 2.48, 2.48, 2.48, 2.48, 2.48, 2.48], "Ni": [2.86, 2.86, 2.86, 2.86, 2.86, 2.86]}, "next_atom_beyond_those_A": 4.05, "Voronoi_volume_A3": 11.7}, "nearest_atom_to_that_site_now_A": 2.42, "S_to_that_A": 2.44, "over_the_lowest_form_eV": {"r²SCAN": 0.0}}, {"form": "B", "S": {"neighbours_A": {"Al": [2.42, 2.44, 2.54, 2.54, 2.56, 2.57, 2.71, 2.74], "Ni": [2.79, 2.8, 2.91, 2.97, 3.1, 3.11]}, "next_atom_beyond_those_A": 3.84, "Voronoi_volume_A3": 12.8, "from_the_nearest_Ni_site_A": 0.22, "Bader_charge_e": -1.77}, "emptiest_Ni_site_before_it_was_emptied": {"neighbours_A": {"Al": [2.48, 2.48, 2.48, 2.48, 2.48, 2.48, 2.48, 2.48], "Ni": [2.86, 2.86, 2.86, 2.86, 2.86, 2.86]}, "next_atom_beyond_those_A": 4.05, "Voronoi_volume_A3": 11.7}, "nearest_atom_to_that_site_now_A": 2.36, "S_to_that_A": 4.26, "over_the_lowest_form_eV": {"r²SCAN": 0.31}}], "main_hops": [{"hop": 1, "between_forms": ["A", "A"], "atoms_that_move_A": [["S", 2.01]], "S_at_the_top": {"neighbours_A": {"Al": [2.23, 2.23, 2.23, 2.24]}, "next_atom_beyond_those_A": 3.3, "Voronoi_volume_A3": 15.5, "Bader_charge_e": -1.84}, "top_over_its_two_ends_eV": {"r²SCAN": [0.7, 0.7]}, "top_over_the_lowest_form_eV": {"r²SCAN": 0.7}}, {"hop": 2, "between_forms": ["B", "A"], "atoms_that_move_A": [["Ni", 2.94]], "Ni_at_the_top": {"neighbours_A": {"S": [2.22], "Al": [2.23, 2.26, 2.31, 2.35]}, "next_atom_beyond_those_A": 2.95, "Voronoi_volume_A3": 14.7}, "top_over_its_two_ends_eV": {"r²SCAN": [2.37, 2.67]}, "top_over_the_lowest_form_eV": {"r²SCAN": 2.67}}], "lowest_route_in_any_direction": {"hops_in_a_repeat": 7, "repeat_A": 2.86, "highest_hop": 2, "migration_barrier_eV": {"r²SCAN": 2.67, "PBEsol": 2.5, "RPBE": 2.31}}}], "at_the_interface": [{"defect": "S in place of Ni, with one Ni vacancy", "searched": {"PET-MAD": {"starts": 182, "forms": 278, "paths": 598}, "r²SCAN": {"forms": 54, "paths": 28, "further_tops_looked_at": 20}}, "forms": [{"form": "A", "S": {"height_A": -1.52, "neighbours_A": {"Ni": [2.23], "Al": [2.24, 2.36, 2.55, 2.64]}, "next_atom_beyond_those_A": 2.93, "Voronoi_volume_A3": 15.7, "from_the_nearest_Ni_site_A": 2.19, "Bader_charge_e": -1.6}, "emptiest_Ni_site_before_it_was_emptied": {"height_A": -1.03, "neighbours_A": {"N": [2.14], "Al": [2.33, 2.33, 2.41, 2.45, 2.57, 2.72], "Ni": [2.65, 2.68]}, "next_atom_beyond_those_A": 2.88, "Voronoi_volume_A3": 12.1}, "nearest_atom_to_that_site_now_A": 1.85, "S_to_that_A": 4.65, "over_the_lowest_form_eV": {"r²SCAN": 0.0}}, {"form": "B", "S": {"height_A": -1.67, "neighbours_A": {"Ni": [2.23, 2.26, 2.64], "Al": [2.43, 2.44, 2.51]}, "next_atom_beyond_those_A": 3.04, "Voronoi_volume_A3": 15.3, "from_the_nearest_Ni_site_A": 1.63, "Bader_charge_e": -1.35}, "emptiest_Ni_site_before_it_was_emptied": {"height_A": -0.97, "neighbours_A": {"N": [2.06], "Al": [2.32, 2.36, 2.42, 2.5, 2.65], "Ni": [2.44, 2.52]}, "next_atom_beyond_those_A": 2.87, "Voronoi_volume_A3": 11.6}, "nearest_atom_to_that_site_now_A": 1.65, "S_to_that_A": 2.01, "host_atoms_well_off_their_sites": 1, "over_the_lowest_form_eV": {"r²SCAN": 0.02}}, {"form": "C", "S": {"height_A": -1.62, "neighbours_A": {"Ni": [2.23, 2.51], "Al": [2.32, 2.37, 2.57, 2.62]}, "next_atom_beyond_those_A": 2.98, "Voronoi_volume_A3": 15.7, "from_the_nearest_Ni_site_A": 1.81}, "emptiest_Ni_site_before_it_was_emptied": {"height_A": -1.03, "neighbours_A": {"N": [2.14], "Al": [2.33, 2.33, 2.41, 2.45, 2.57, 2.72], "Ni": [2.65, 2.68]}, "next_atom_beyond_those_A": 2.88, "Voronoi_volume_A3": 12.1}, "nearest_atom_to_that_site_now_A": 1.88, "S_to_that_A": 4.78, "over_the_lowest_form_eV": {"r²SCAN": 0.05}}, {"form": "D", "S": {"height_A": -1.92, "neighbours_A": {"Ni": [2.15, 2.25], "Al": [2.28, 2.39]}, "next_atom_beyond_those_A": 2.89, "Voronoi_volume_A3": 15.6, "from_the_nearest_Ni_site_A": 1.06, "Bader_charge_e": -1.38}, "antisites": ["Ni on Al, 2.4 Å from the empty site"], "atoms_between_sites": ["Al", "Al", "Al", "Ni", "S"], "element_of_the_empty_site": "Ni", "emptiest_Ni_site_before_it_was_emptied": {"height_A": -2.81, "neighbours_A": {"Al": [2.36, 2.38, 2.38, 2.43, 2.47, 2.5, 2.51], "Ni": [2.57, 2.73, 2.83, 2.87, 3.03]}, "next_atom_beyond_those_A": 3.66, "Voronoi_volume_A3": 11.8}, "nearest_atom_to_that_site_now_A": 2.2, "S_to_that_A": 2.35, "host_atoms_well_off_their_sites": 4, "over_the_lowest_form_eV": {"r²SCAN": 1.64}}, {"form": "E", "S": {"height_A": -1.92, "neighbours_A": {"Al": [2.28, 2.33, 2.4, 2.56], "Ni": [2.42]}, "next_atom_beyond_those_A": 3.13, "Voronoi_volume_A3": 16.0, "from_the_nearest_Ni_site_A": 1.47, "Bader_charge_e": -1.73}, "emptiest_Ni_site_before_it_was_emptied": {"height_A": -0.94, "neighbours_A": {"N": [1.98], "Al": [2.32, 2.47, 2.64, 2.65]}, "next_atom_beyond_those_A": 2.72, "Voronoi_volume_A3": 13.5}, "nearest_atom_to_that_site_now_A": 0.86, "S_to_that_A": 2.38, "host_atoms_well_off_their_sites": 2, "over_the_lowest_form_eV": {"r²SCAN": 1.77}}, {"form": "F", "S": {"height_A": -1.46, "neighbours_A": {"Ni": [2.13, 2.24, 2.29], "Al": [2.4, 2.51]}, "next_atom_beyond_those_A": 3.01, "Voronoi_volume_A3": 15.0, "from_the_nearest_Ni_site_A": 1.9, "Bader_charge_e": -1.08}, "emptiest_Ni_site_before_it_was_emptied": {"height_A": -0.92, "neighbours_A": {"N": [1.99], "Al": [2.36, 2.5, 2.5, 2.59, 2.59, 2.71], "Ni": [2.64]}, "next_atom_beyond_those_A": 2.87, "Voronoi_volume_A3": 12.1}, "nearest_atom_to_that_site_now_A": 1.87, "S_to_that_A": 2.47, "host_atoms_well_off_their_sites": 1, "over_the_lowest_form_eV": {"r²SCAN": 2.58}}, {"form": "G", "S": {"height_A": -1.18, "neighbours_A": {"Ni": [2.2], "Al": [2.3, 2.33, 2.5]}, "next_atom_beyond_those_A": 2.78, "Voronoi_volume_A3": 17.2, "from_the_nearest_Ni_site_A": 1.02, "Bader_charge_e": -1.47}, "emptiest_Ni_site_before_it_was_emptied": {"height_A": -0.92, "neighbours_A": {"N": [1.99], "Al": [2.36, 2.5, 2.5, 2.59, 2.59, 2.71], "Ni": [2.64]}, "next_atom_beyond_those_A": 2.87, "Voronoi_volume_A3": 12.1}, "nearest_atom_to_that_site_now_A": 1.89, "S_to_that_A": 2.97, "host_atoms_well_off_their_sites": 2, "over_the_lowest_form_eV": {"r²SCAN": 2.87}}], "main_hops": [{"hop": 1, "between_forms": ["one that isn't listed", "one that isn't listed"], "atoms_that_move_A": [["Ni", 2.48], ["Ni", 2.25], ["S", 1.07]], "S_at_the_top": {"height_A": -1.57, "neighbours_A": {"Ni": [2.19, 2.4], "Al": [2.31, 2.36, 2.39]}, "next_atom_beyond_those_A": 3.02, "Voronoi_volume_A3": 15.6, "Bader_charge_e": -1.48}, "top_over_the_lowest_form_eV": {"r²SCAN": 2.44}}, {"hop": 2, "between_forms": ["D", "E"], "atoms_that_move_A": [["Ni", 2.24], ["S", 1.65]], "S_at_the_top": {"height_A": -1.76, "neighbours_A": {"Ni": [2.19], "Al": [2.3, 2.3, 2.33, 2.48]}, "next_atom_beyond_those_A": 3.09, "Voronoi_volume_A3": 15.3, "Bader_charge_e": -1.83}, "top_over_its_two_ends_eV": {"r²SCAN": [0.82, 0.69]}, "top_over_the_lowest_form_eV": {"r²SCAN": 2.46}}, {"hop": 3, "between_forms": ["G", "F"], "atoms_that_move_A": [["S", 1.88]], "S_at_the_top": {"height_A": -1.1, "neighbours_A": {"Ni": [2.16], "Al": [2.39, 2.39]}, "next_atom_beyond_those_A": 2.73, "Voronoi_volume_A3": 17.2}, "top_over_its_two_ends_eV": {"r²SCAN": [0.41, 0.7]}, "top_over_the_lowest_form_eV": {"r²SCAN": 3.28}}], "lowest_route_along_[001]": {"hops_in_a_repeat": 33, "repeat_A": {"[001]": 11.45, "[1-10]": 0.0}, "highest_hop": 3, "migration_barrier_eV": {"r²SCAN": 3.28, "PBEsol": 3.17, "RPBE": 3.05}}, "lowest_route_along_[1-10]": {"highest_hop": 2, "migration_barrier_eV": {"r²SCAN": 2.46, "PBEsol": 2.48, "RPBE": 2.27}}}], "result": {"in the perfect crystal": {"migration_barrier_eV": {"r²SCAN": 2.67, "PBEsol": 2.5, "RPBE": 2.31}}, "along [001]": {"migration_barrier_eV": {"r²SCAN": 3.28, "PBEsol": 3.17, "RPBE": 3.05}}, "along [1-10]": {"migration_barrier_eV": {"r²SCAN": 2.46, "PBEsol": 2.48, "RPBE": 2.27}}, "segregation_energy_eV_negative_if_bound": {"r²SCAN": -3.76, "PBEsol": -3.32, "RPBE": -3.36}, "easiest_top_over_the_lowest_state_in_the_perfect_crystal_eV": {"r²SCAN": -1.3, "PBEsol": -0.84, "RPBE": -1.09}, "easiest_direction_less_the_perfect_crystal_eV": {"r²SCAN": -0.21, "PBEsol": -0.02, "RPBE": -0.04}, "agreement": "In r²SCAN the migration barrier is lower along the interface. In PBEsol and RPBE the difference is within 0.05 eV of zero. They span 0.19 eV, or 90% of the largest.", "with_the_segregation_energy_counted": {"about": "That difference plus the segregation energy is the change in the activation energy of the flux that this defect carries, while it's dilute and in equilibrium with the perfect crystal. A strongly bound one soon fills its sites, and then gains less. Another defect may carry more.", "easiest_direction_less_the_perfect_crystal_eV": {"r²SCAN": -3.97, "PBEsol": -3.34, "RPBE": -3.4}, "agreement": "The methods agree on the sign. In r²SCAN, PBEsol and RPBE that flux has a lower activation energy along the interface. They span 0.63 eV, or 16% of the largest."}, "log10_rates": {"about": "The common logarithm of (kT/h) exp(−E/kT), per second, with that migration barrier as E. The prefactor is assumed, and entropies and correlation are left out, so it may be off by a few powers of ten. It's for a defect that is already there.", "at_100_C": {"easiest direction": {"r²SCAN": -20.3, "PBEsol": -20.6, "RPBE": -17.8, "spread": 2.8}, "perfect crystal": {"r²SCAN": -23.2, "PBEsol": -20.9, "RPBE": -18.3, "spread": 4.9}}, "at_400_C": {"easiest direction": {"r²SCAN": -5.3, "PBEsol": -5.4, "RPBE": -3.8, "spread": 1.6}, "perfect crystal": {"r²SCAN": -6.8, "PBEsol": -5.6, "RPBE": -4.1, "spread": 2.7}}}}, "structures": {"of": "S in place of Ni, with one Ni vacancy, at the interface, relaxed in r²SCAN", "cell_A": [[0.0, 8.0993, 0.0], [-11.4542, 0.0, 0.0], [0.2327, -0.3445, 24.4566]], "interface_at_z_A": 12.23, "symbols": "Al Al Al Al Al Al Al Al N N N N N N N N N N N Al Al Al Al Al Al Al Al Al Al Al Ni Ni Ni Ni Ni Ni Ni Ni Al Al Al Al Al Al Al Al Al Al Al Al Al Al Al Al Al Al Al Al Al Al Al Al Al Al Al Al Al Al Al Al Al Al Al Al Al Al Al Al Al Al Al Al Al Al N N N N N N N N N N N Al Al Al Al Al Al Al Al Al Al Al N N N N N N N N N N N Al Al Al Al Al Al Al Al Al Al Al N N N N N N N N N N N Al Al Al Al Al Al Al Al Al Al Al Ni Ni Ni Ni Ni Ni Ni Ni Ni Ni Ni Ni Ni Ni Ni Ni Ni Ni Ni Ni Ni Ni Ni Ni Ni Ni Ni Ni Ni Ni Ni Ni Ni Ni Ni Ni Ni Ni Ni Ni Ni Ni Ni Ni S", "lowest_form_A": [[6.52, -6.47, 23.68], [6.48, -2.45, 23.76], [9.36, -6.48, 23.72], [9.36, -2.44, 23.8], [0.75, -6.5, 23.74], [0.78, -2.43, 23.79], [3.63, -6.49, 23.71], [3.64, -2.44, 23.75], [10.0, -6.96, 20.65], [6.87, -6.23, 20.62], [3.76, -5.52, 20.57], [0.62, -4.78, 20.55], [8.94, -4.02, 20.59], [5.83, -3.27, 20.62], [2.74, -2.56, 20.61], [11.07, -1.82, 20.6], [7.9, -1.08, 20.56], [4.77, -0.34, 20.54], [1.67, -7.69, 20.62], [8.25, -7.44, 21.22], [5.12, -6.71, 21.16], [2.01, -5.92, 21.19], [10.34, -5.18, 21.24], [7.21, -4.47, 21.28], [4.11, -3.79, 21.26], [1.0, -3.06, 21.16], [9.3, -2.25, 21.09], [6.15, -1.49, 21.16], [3.05, -0.79, 21.26], [11.4, -8.18, 21.29], [5.09, -0.4, 23.45], [5.02, -4.46, 23.68], [7.93, -0.39, 23.56], [7.87, -4.44, 23.73], [10.82, -0.41, 23.74], [10.77, -4.47, 23.66], [2.26, -0.44, 23.71], [2.19, -4.51, 23.53], [6.24, -4.14, 1.27], [6.24, -0.08, 1.18], [9.12, -4.14, 1.25], [9.09, -0.08, 1.22], [0.54, -4.15, 1.22], [0.54, -0.09, 1.26], [3.38, -4.15, 1.23], [3.43, -0.09, 1.22], [6.26, -2.15, 3.32], [6.26, -6.19, 3.28], [9.11, -2.15, 3.3], [9.12, -6.19, 3.3], [0.51, -2.15, 3.3], [0.51, -6.19, 3.28], [3.39, -2.15, 3.32], [3.38, -6.2, 3.28], [6.29, -8.26, 5.29], [6.25, -4.21, 5.34], [9.09, -8.25, 5.31], [9.13, -4.2, 5.37], [0.46, -8.25, 5.26], [0.49, -4.21, 5.31], [3.39, -0.16, 5.27], [3.37, -4.21, 5.28], [6.26, -6.26, 7.27], [6.26, -2.21, 7.37], [9.07, -6.27, 7.39], [9.14, -2.23, 7.41], [0.57, -6.22, 7.45], [0.49, -2.27, 7.38], [3.35, -6.24, 7.18], [3.36, -2.22, 7.28], [6.08, -4.14, 9.39], [6.24, -8.29, 9.31], [9.09, -4.34, 9.41], [9.16, -8.38, 9.45], [3.27, -1.33, 11.28], [0.51, -8.35, 9.31], [3.18, -4.25, 9.32], [3.31, -8.25, 8.97], [6.24, -2.05, 11.31], [5.65, -6.01, 11.34], [9.24, -2.48, 11.37], [8.7, -6.58, 11.44], [1.2, -5.96, 11.24], [0.75, -2.98, 11.28], [8.32, -7.29, 13.16], [5.24, -6.6, 13.1], [1.93, -5.89, 13.09], [10.34, -5.11, 13.3], [7.25, -4.4, 13.29], [4.11, -3.7, 13.2], [0.98, -2.92, 13.15], [9.3, -2.18, 13.21], [6.23, -1.49, 13.12], [3.1, -0.8, 13.08], [11.38, -8.1, 13.2], [10.07, -6.88, 13.8], [6.94, -6.14, 13.81], [3.73, -5.46, 13.64], [0.62, -4.68, 13.77], [8.97, -3.95, 13.8], [5.85, -3.26, 13.77], [2.74, -2.53, 13.75], [11.05, -1.73, 13.75], [7.95, -0.96, 13.71], [4.85, -0.28, 13.65], [1.67, -7.67, 13.66], [10.03, -6.94, 15.68], [6.9, -6.2, 15.68], [3.76, -5.49, 15.58], [0.66, -4.72, 15.66], [8.98, -3.97, 15.7], [5.85, -3.25, 15.66], [2.73, -2.53, 15.63], [11.06, -1.79, 15.66], [7.94, -1.02, 15.63], [4.82, -0.31, 15.57], [1.7, -7.69, 15.58], [8.28, -7.38, 16.25], [5.14, -6.66, 16.19], [2.03, -5.94, 16.19], [10.36, -5.17, 16.23], [7.23, -4.43, 16.24], [4.1, -3.73, 16.2], [0.99, -2.97, 16.24], [9.31, -2.22, 16.23], [6.19, -1.49, 16.2], [3.07, -0.77, 16.19], [11.41, -8.12, 16.22], [8.26, -7.37, 18.14], [5.14, -6.65, 18.1], [2.02, -5.92, 18.09], [10.34, -5.17, 18.13], [7.21, -4.43, 18.13], [4.09, -3.71, 18.1], [0.98, -2.96, 18.13], [9.31, -2.21, 18.14], [6.17, -1.48, 18.1], [3.05, -0.76, 18.09], [11.4, -8.11, 18.13], [10.02, -6.92, 18.73], [6.88, -6.19, 18.71], [3.76, -5.47, 18.67], [0.64, -4.73, 18.66], [8.96, -3.99, 18.69], [5.83, -3.25, 18.7], [2.74, -2.51, 18.7], [11.06, -1.77, 18.7], [7.91, -1.03, 18.67], [4.79, -0.3, 18.66], [1.68, -7.67, 18.71], [4.83, -6.15, 1.27], [4.82, -2.13, 1.33], [7.67, -6.14, 1.3], [7.66, -2.11, 1.3], [10.54, -6.17, 1.3], [10.56, -2.11, 1.29], [1.97, -6.19, 1.27], [1.99, -2.12, 1.32], [4.82, -4.17, 3.31], [4.84, -0.11, 3.24], [7.69, -4.17, 3.32], [7.68, -0.12, 3.24], [10.53, -4.18, 3.28], [10.52, -0.12, 3.26], [1.94, -4.17, 3.26], [1.95, -0.13, 3.28], [4.85, -2.2, 5.33], [4.84, -6.25, 5.23], [7.71, -2.21, 5.34], [7.71, -6.21, 5.3], [10.52, -2.17, 5.34], [10.53, -6.22, 5.35], [1.9, -2.17, 5.32], [1.89, -6.25, 5.28], [4.87, -8.31, 7.25], [4.76, -4.25, 7.35], [7.74, -8.31, 7.39], [7.66, -4.23, 7.41], [10.52, -8.25, 7.33], [10.55, -4.29, 7.44], [1.83, -8.31, 7.21], [1.94, -4.21, 7.26], [4.68, -2.07, 9.39], [7.45, -6.24, 9.45], [7.73, -2.26, 9.48], [10.53, -6.36, 9.37], [10.64, -2.35, 9.49], [4.78, -6.21, 9.14], [1.96, -2.13, 9.41], [4.44, -3.62, 11.3], [7.48, -4.34, 11.3], [10.45, -4.85, 11.33], [10.92, -7.83, 11.32], [0.68, -4.42, 9.42], [3.33, -6.85, 10.71]], "top_of_the_easiest_route_A": [[6.52, -6.47, 23.68], [6.48, -2.45, 23.76], [9.36, -6.48, 23.72], [9.36, -2.44, 23.8], [0.75, -6.5, 23.74], [0.78, -2.43, 23.79], [3.63, -6.49, 23.71], [3.64, -2.44, 23.75], [10.0, -6.96, 20.65], [6.87, -6.23, 20.62], [3.76, -5.52, 20.57], [0.62, -4.78, 20.55], [8.94, -4.02, 20.59], [5.83, -3.27, 20.62], [2.74, -2.56, 20.61], [11.07, -1.82, 20.6], [7.9, -1.08, 20.56], [4.77, -0.34, 20.54], [1.67, -7.69, 20.62], [8.25, -7.44, 21.22], [5.12, -6.71, 21.16], [2.01, -5.92, 21.19], [10.34, -5.18, 21.24], [7.21, -4.47, 21.28], [4.11, -3.79, 21.26], [1.0, -3.06, 21.16], [9.3, -2.25, 21.09], [6.15, -1.49, 21.16], [3.05, -0.79, 21.26], [11.4, -8.18, 21.29], [5.09, -0.4, 23.45], [5.02, -4.46, 23.68], [7.93, -0.39, 23.56], [7.87, -4.44, 23.73], [10.82, -0.41, 23.74], [10.77, -4.47, 23.66], [2.26, -0.44, 23.71], [2.19, -4.51, 23.53], [6.19, -4.12, 1.27], [6.2, -0.06, 1.18], [9.07, -4.12, 1.26], [9.05, -0.06, 1.23], [0.5, -4.13, 1.23], [0.5, -0.08, 1.27], [3.34, -4.13, 1.23], [3.38, -0.07, 1.23], [6.19, -2.1, 3.33], [6.16, -6.15, 3.3], [9.03, -2.1, 3.32], [9.02, -6.15, 3.3], [0.43, -2.1, 3.31], [0.44, -6.15, 3.28], [3.31, -2.1, 3.32], [3.32, -6.15, 3.29], [6.13, -8.18, 5.32], [6.14, -4.13, 5.38], [8.97, -8.18, 5.33], [8.98, -4.13, 5.33], [0.36, -8.18, 5.27], [0.39, -4.13, 5.28], [3.32, -0.08, 5.26], [3.24, -4.12, 5.33], [6.03, -6.14, 7.4], [6.11, -2.11, 7.38], [8.91, -6.2, 7.33], [9.08, -2.14, 7.5], [0.4, -6.22, 7.35], [0.38, -2.09, 7.41], [3.15, -6.09, 7.35], [3.21, -2.07, 7.32], [5.98, -4.13, 9.39], [5.96, -8.12, 9.39], [8.99, -4.28, 9.42], [8.9, -8.2, 9.34], [3.49, -1.51, 11.35], [-0.04, -7.41, 11.2], [3.02, -3.86, 9.32], [3.1, -8.01, 9.2], [6.2, -2.09, 11.34], [5.71, -6.15, 11.34], [9.36, -2.26, 11.14], [8.78, -6.22, 11.4], [2.68, -5.7, 11.3], [1.04, -3.24, 11.25], [8.42, -7.31, 13.05], [5.34, -6.63, 13.16], [2.25, -5.93, 13.12], [10.49, -5.15, 13.24], [7.39, -4.41, 13.27], [4.25, -3.72, 13.29], [1.13, -2.96, 13.12], [9.47, -2.19, 13.06], [6.31, -1.51, 13.16], [3.25, -0.83, 13.1], [11.52, -8.03, 13.06], [10.17, -6.9, 13.76], [7.05, -6.16, 13.8], [3.96, -5.46, 13.79], [0.79, -4.74, 13.7], [9.13, -3.94, 13.72], [5.99, -3.28, 13.79], [2.87, -2.56, 13.78], [11.2, -1.72, 13.65], [8.08, -1.01, 13.65], [4.97, -0.29, 13.71], [1.85, -7.7, 13.65], [10.11, -6.96, 15.64], [7.01, -6.22, 15.67], [3.88, -5.5, 15.67], [0.77, -4.75, 15.61], [9.09, -3.98, 15.64], [5.96, -3.27, 15.68], [2.82, -2.54, 15.66], [11.16, -1.78, 15.57], [8.04, -1.04, 15.58], [4.91, -0.32, 15.61], [1.79, -7.7, 15.56], [8.38, -7.4, 16.24], [5.26, -6.68, 16.23], [2.12, -5.95, 16.2], [10.45, -5.19, 16.19], [7.34, -4.44, 16.23], [4.2, -3.72, 16.23], [1.07, -2.98, 16.2], [9.42, -2.23, 16.19], [6.29, -1.5, 16.2], [3.15, -0.77, 16.2], [11.5, -8.14, 16.2], [8.32, -7.38, 18.13], [5.2, -6.65, 18.12], [2.06, -5.93, 18.09], [10.39, -5.18, 18.09], [7.27, -4.44, 18.12], [4.15, -3.7, 18.12], [1.02, -2.97, 18.1], [9.36, -2.22, 18.1], [6.23, -1.49, 18.09], [3.1, -0.76, 18.1], [11.44, -8.12, 18.1], [10.06, -6.93, 18.73], [6.93, -6.19, 18.71], [3.8, -5.47, 18.68], [0.68, -4.74, 18.66], [9.01, -4.0, 18.69], [5.89, -3.25, 18.71], [2.77, -2.52, 18.7], [11.11, -1.78, 18.69], [7.96, -1.04, 18.67], [4.84, -0.31, 18.66], [1.72, -7.67, 18.72], [4.79, -6.13, 1.28], [4.78, -2.11, 1.33], [7.62, -6.13, 1.3], [7.62, -2.09, 1.3], [10.5, -6.15, 1.3], [10.52, -2.09, 1.29], [1.94, -6.18, 1.27], [1.95, -2.1, 1.32], [4.75, -4.11, 3.33], [4.77, -0.08, 3.24], [7.59, -4.13, 3.32], [7.59, -0.07, 3.26], [10.45, -4.14, 3.27], [10.43, -0.06, 3.28], [1.88, -4.13, 3.28], [1.88, -0.08, 3.3], [4.72, -2.13, 5.33], [4.7, -6.14, 5.34], [7.59, -2.11, 5.38], [7.53, -6.15, 5.32], [10.39, -2.09, 5.37], [10.4, -6.16, 5.32], [1.8, -2.1, 5.33], [1.84, -6.15, 5.29], [4.63, -8.2, 7.34], [4.6, -4.11, 7.38], [7.48, -8.19, 7.37], [7.57, -4.12, 7.43], [10.42, -8.17, 7.3], [10.39, -4.26, 7.24], [1.86, -8.17, 7.11], [1.7, -4.09, 7.31], [4.29, -5.96, 9.5], [4.66, -2.02, 9.37], [7.44, -6.18, 9.41], [7.51, -2.16, 9.45], [10.36, -6.34, 9.24], [10.78, 3.02, 11.25], [1.29, -5.53, 9.52], [4.37, -3.78, 11.29], [7.38, -4.26, 11.28], [7.5, -8.17, 11.2], [10.93, -1.21, 9.55], [-0.17, -3.63, 9.33], [1.44, -0.92, 10.47]]}, "notes_on_the_results": {"doubts": ["For S in place of Ni, with one Ni vacancy, at the interface: its route along [1-10] passes a form with an atom on another element's site, and such routes weren't sought systematically.", "At the interface a lone Ni vacancy's lowest route passes through antisites in r²SCAN. Those weren't sought systematically beside the guest, so the guest's barrier may be too high, and its values don't compare with that vacancy's."]}, "run_times": ["search for forms and paths on the learned potential PET-MAD, 3 runs (127 to 195 atoms): 24 to 10,806 s each on 16 vCPUs (AMD EPYC, AMD EPYC 9755, Intel Xeon).", "r²SCAN relaxations of forms, paths and saddles in the DFT code, 27 runs (127 to 195 atoms): 9 to 214 s each on one H100.", "force constants on the learned potential PET-MAD, from which DFT's optimiser starts, 21 runs (127 to 195 atoms): 54 to 457 s each on 8 vCPUs (AMD EPYC, AMD EPYC 9755, Intel Xeon).", "search for forms and paths on the learned potential PET-MAD, 25 runs (127 to 195 atoms): 2 to 2,052 s each on 8 vCPUs (AMD EPYC, AMD EPYC 9755, Intel Xeon).", "r²SCAN single point, with a search for lower electronic states, in the DFT code, 15 runs (127 to 196 atoms): 34 to 61 s each on one H100.", "PBEsol stresses of the perfect crystal, for its lattice, in the DFT code (2 atoms): 5 s on 16 vCPUs (AMD EPYC).", "PBEsol single point, with a search for lower electronic states, in the DFT code, 7 runs (127 to 195 atoms): 19 to 27 s each on one H100.", "RPBE stresses of the perfect crystal, for its lattice, in the DFT code (2 atoms): 7 s on 16 vCPUs (AMD EPYC).", "RPBE single point, with a search for lower electronic states, in the DFT code, 7 runs (127 to 195 atoms): 21 to 28 s each on one H100.", "PBEsol single point, with a search for lower electronic states, in the DFT code (196 atoms): 312 s on 16 vCPUs (Intel Xeon).", "RPBE single point, with a search for lower electronic states, in the DFT code (196 atoms): 473 s on 16 vCPUs (Intel Xeon).", "r²SCAN relaxations of forms, paths and saddles in the DFT code, 8 runs (127 atoms): 66 to 2,285 s each on 8 vCPUs (AMD EPYC, Intel Xeon).", "r²SCAN single point, with a search for lower electronic states, in the DFT code (128 atoms): 31 s on one H200.", "PBEsol single point, with a search for lower electronic states, in the DFT code (128 atoms): 17 s on one H200.", "RPBE single point, with a search for lower electronic states, in the DFT code (128 atoms): 22 s on one H200."]}